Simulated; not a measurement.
{"series": "Selective deposition: Ru(EtCp)₂ [bis(ethylcyclopentadienyl)ruthenium] on a layer of each inhibitor on methylated amorphous SiO₂ (a model of SiOCH), with 2.8 Si–CH₃ and 1.4 OH per nm²", "what_changes": "the inhibitor", "about": "These values are gathered from the members' own records, and the series may have further members that aren't given here. A pair of members is compared in the methods that have both. The methods disagree on it if two put it in opposite orders, each by more than any stated margin, and it's otherwise too close to tell if one is within that margin. Signs are counted likewise. A percentage is null where the mean size is within the margin. Agreement between methods doesn't show that they're right.", "quantities": [{"quantity": "the whole precursor's adsorption energy on the full layer, in eV", "methods_and_checks": ["Plane-wave PAW DFT on slabs in the DFT code. Learned potentials proposed the structures, r²SCAN+rVV10 converged them, and any other method is a single point on those. Energies have no zero-point terms. Each member has the fastest of its searched reactions, by transition-state theory at 250 °C and 10 Pa, so the sort can change along the series. A product can fall back until its by-product leaves, or until a further step uses it up, which is assumed to take a second. An H atom that splits off an arriving molecule on a metal is assumed not to return. The layer is one packing in a small periodic cell, on an ideal slab, and a missing molecule repeats in every cell. A real layer has a range of gaps, and boundaries and dirt, and can spread aside to make room. A co-reactant can also change it, as by hydrolysing a silane's remaining ligands. So these numbers don't say whether a real film grows. No barrier in a layer has been checked against a measurement. Forty cases on layers were searched again, from another seed and with twice the effort. In r²SCAN+rVV10, 76 bound states moved by 0.06 eV on average (5% of the binding), and three were lower by 0.2 to 0.9 eV. 126 reactions' tops moved by 0.15 eV (13% of their mean distance from the gas's level): 12 were lower by 0.2 to 1.3 eV, and 14 higher by 0.2 to 1.0. So the fastest rate at 250 °C moved over a hundredfold on 17 of 75 faces. Both searches share their potentials and their rules for sites, and can miss the same path. These are calculated steps on ideal slabs, and no forecast of whether or where a film grows, even where the methods agree. A rule that we built on such steps called 22 of 50 published cases of selective deposition rightly (44%), where always saying “no selectivity” gets 25."], "members": [{"member": "APTES [(3-aminopropyl)triethoxysilane]", "r²SCAN+rVV10": -0.81, "rev-vdW-DF2": -0.75, "optB88-vdW": -1.13, "HSE06-D3(BJ)": -0.92, "ωB97M-V": -0.94}, {"member": "AcOH [acetic acid]", "r²SCAN+rVV10": -0.69, "rev-vdW-DF2": -0.62, "optB88-vdW": -0.95, "HSE06-D3(BJ)": -0.8, "ωB97M-V": -0.79}, {"member": "BuPO₃H₂ [butylphosphonic acid]", "r²SCAN+rVV10": -0.9, "rev-vdW-DF2": -0.83, "optB88-vdW": -1.16, "HSE06-D3(BJ)": -1.01, "ωB97M-V": -0.97}, {"member": "IMe [1,3-dimethylimidazol-2-ylidene]", "r²SCAN+rVV10": -0.9, "rev-vdW-DF2": -0.84, "optB88-vdW": -1.15, "HSE06-D3(BJ)": -0.99, "ωB97M-V": -0.98}, {"member": "IiPr [1,3-diisopropylimidazol-2-ylidene]", "r²SCAN+rVV10": -0.85, "rev-vdW-DF2": -0.79, "optB88-vdW": -1.07, "HSE06-D3(BJ)": -0.89, "ωB97M-V": -0.96}, {"member": "MeSO₃H [methanesulfonic acid]", "r²SCAN+rVV10": -0.66, "rev-vdW-DF2": -0.59, "optB88-vdW": -0.87, "HSE06-D3(BJ)": -0.77, "ωB97M-V": -0.76}, {"member": "OctPO₃H₂ [octylphosphonic acid]", "r²SCAN+rVV10": -0.89, "rev-vdW-DF2": -0.82, "optB88-vdW": -1.2, "HSE06-D3(BJ)": -1.01, "ωB97M-V": -1.03}, {"member": "PhCOOH [benzoic acid]", "r²SCAN+rVV10": -0.8, "rev-vdW-DF2": -0.75, "optB88-vdW": -1.11, "HSE06-D3(BJ)": -0.92, "ωB97M-V": -0.91}, {"member": "PhPO₃H₂ [phenylphosphonic acid]", "r²SCAN+rVV10": -1.02, "rev-vdW-DF2": -0.92, "optB88-vdW": -1.26, "HSE06-D3(BJ)": -1.13, "ωB97M-V": -1.12}, {"member": "Si(nBu)(OH)₃ [butyltrihydroxysilane]", "r²SCAN+rVV10": -0.79, "rev-vdW-DF2": -0.77, "optB88-vdW": -1.09, "HSE06-D3(BJ)": -0.82, "ωB97M-V": -0.91}, {"member": "SiMe(NMe₂)₃ [tris(dimethylamino)(methyl)silane]", "r²SCAN+rVV10": -0.71, "rev-vdW-DF2": -0.64, "optB88-vdW": -0.92, "HSE06-D3(BJ)": -0.79, "ωB97M-V": -0.81}, {"member": "SiMe₂(C₂H₄CF₃)(NMe₂) [(dimethylamino)dimethyl(3,3,3-trifluoropropyl)silane]", "r²SCAN+rVV10": -0.71, "rev-vdW-DF2": -0.67, "optB88-vdW": -1.0, "HSE06-D3(BJ)": -0.8, "ωB97M-V": -0.82}, {"member": "SiMe₂(NMe₂)₂ [bis(dimethylamino)dimethylsilane]", "r²SCAN+rVV10": -0.76, "rev-vdW-DF2": -0.7, "optB88-vdW": -1.03, "HSE06-D3(BJ)": -0.87, "ωB97M-V": -0.88}, {"member": "SiMe₂(nBu)(NMe₂) [butyl(dimethylamino)dimethylsilane]", "r²SCAN+rVV10": -0.7, "rev-vdW-DF2": -0.64, "optB88-vdW": -0.9, "HSE06-D3(BJ)": -0.78, "ωB97M-V": -0.79}, {"member": "SiMe₂(nOct)(NMe₂) [(dimethylamino)dimethyl(octyl)silane]", "r²SCAN+rVV10": -0.69, "rev-vdW-DF2": -0.62, "optB88-vdW": -0.93, "HSE06-D3(BJ)": -0.74, "ωB97M-V": -0.81}, {"member": "SiMe₂(tBu)(NMe₂) [(tert-butyl)(dimethylamino)dimethylsilane]", "r²SCAN+rVV10": -0.81, "rev-vdW-DF2": -0.75, "optB88-vdW": -1.09, "HSE06-D3(BJ)": -0.92, "ωB97M-V": -0.93}, {"member": "SiMe₃(NEt₂) [(diethylamino)trimethylsilane]", "r²SCAN+rVV10": -0.76, "rev-vdW-DF2": -0.72, "optB88-vdW": -1.08, "HSE06-D3(BJ)": -0.91, "ωB97M-V": -0.87}, {"member": "SiMe₃(NHSiMe₃) [hexamethyldisilazane]", "r²SCAN+rVV10": -0.72, "rev-vdW-DF2": -0.65, "optB88-vdW": -0.97, "HSE06-D3(BJ)": -0.84, "ωB97M-V": -0.83}, {"member": "SiMe₃(NMe₂) [(dimethylamino)trimethylsilane]", "r²SCAN+rVV10": -0.72, "rev-vdW-DF2": -0.67, "optB88-vdW": -0.98, "HSE06-D3(BJ)": -0.82, "ωB97M-V": -0.82}, {"member": "nPrCOOH [butanoic acid]", "r²SCAN+rVV10": -0.69, "rev-vdW-DF2": -0.62, "optB88-vdW": -0.91, "HSE06-D3(BJ)": -0.77, "ωB97M-V": -0.78}, {"member": "tBuCOOH [pivalic acid]", "r²SCAN+rVV10": -0.74, "rev-vdW-DF2": -0.69, "optB88-vdW": -0.99, "HSE06-D3(BJ)": -0.84, "ωB97M-V": -0.85}]}, {"quantity": "the energy of the fastest reaction's top on the full layer, from the reactants, in eV", "methods_and_checks": ["Plane-wave PAW DFT on slabs in the DFT code. Learned potentials proposed the structures, r²SCAN+rVV10 converged them, and any other method is a single point on those. Energies have no zero-point terms. Each member has the fastest of its searched reactions, by transition-state theory at 250 °C and 10 Pa, so the sort can change along the series. A product can fall back until its by-product leaves, or until a further step uses it up, which is assumed to take a second. An H atom that splits off an arriving molecule on a metal is assumed not to return. The layer is one packing in a small periodic cell, on an ideal slab, and a missing molecule repeats in every cell. A real layer has a range of gaps, and boundaries and dirt, and can spread aside to make room. A co-reactant can also change it, as by hydrolysing a silane's remaining ligands. So these numbers don't say whether a real film grows. No barrier in a layer has been checked against a measurement. Forty cases on layers were searched again, from another seed and with twice the effort. In r²SCAN+rVV10, 76 bound states moved by 0.06 eV on average (5% of the binding), and three were lower by 0.2 to 0.9 eV. 126 reactions' tops moved by 0.15 eV (13% of their mean distance from the gas's level): 12 were lower by 0.2 to 1.3 eV, and 14 higher by 0.2 to 1.0. So the fastest rate at 250 °C moved over a hundredfold on 17 of 75 faces. Both searches share their potentials and their rules for sites, and can miss the same path. These are calculated steps on ideal slabs, and no forecast of whether or where a film grows, even where the methods agree. A rule that we built on such steps called 22 of 50 published cases of selective deposition rightly (44%), where always saying “no selectivity” gets 25."], "members": [{"member": "APTES [(3-aminopropyl)triethoxysilane]", "note": "[C₇H₁₇NO₂Si]H* + Ru(EtCp)₂ → [C₇H₁₇NO₂Si]Ru(EtCp)* + EtCpH, where the inhibitor's group is in square brackets.", "r²SCAN+rVV10": 1.42, "rev-vdW-DF2": 1.36, "optB88-vdW": 1.02, "HSE06-D3(BJ)": 1.62, "ωB97M-V": 1.84}, {"member": "AcOH [acetic acid]", "note": "O–H* + Ru(EtCp)₂ → O–Ru(EtCp)* + EtCpH.", "r²SCAN+rVV10": 1.72, "rev-vdW-DF2": 1.74, "optB88-vdW": 1.29, "HSE06-D3(BJ)": 1.83, "ωB97M-V": 1.96}, {"member": "BuPO₃H₂ [butylphosphonic acid]", "note": "[C₄H₉O₃P]H* + Ru(EtCp)₂ → [C₄H₉O₃P]Ru(EtCp)* + EtCpH, where the inhibitor's group is in square brackets.", "r²SCAN+rVV10": 1.18, "rev-vdW-DF2": 1.11, "optB88-vdW": 0.76, "HSE06-D3(BJ)": 1.25, "ωB97M-V": 1.54}, {"member": "IMe [1,3-dimethylimidazol-2-ylidene]", "note": "O–H* + Ru(EtCp)₂ → O–Ru(EtCp)* + EtCpH.", "r²SCAN+rVV10": 1.39, "rev-vdW-DF2": 1.45, "optB88-vdW": 1.06, "HSE06-D3(BJ)": 1.59, "ωB97M-V": 1.65}, {"member": "IiPr [1,3-diisopropylimidazol-2-ylidene]", "note": "O–H* + Ru(EtCp)₂ → O–Ru(EtCp)* + EtCpH.", "r²SCAN+rVV10": 2.07, "rev-vdW-DF2": 2.12, "optB88-vdW": 1.68, "HSE06-D3(BJ)": 2.23, "ωB97M-V": 2.27}, {"member": "MeSO₃H [methanesulfonic acid]", "note": "O–H* + Ru(EtCp)₂ → O–Ru(EtCp)* + EtCpH.", "r²SCAN+rVV10": 1.78, "rev-vdW-DF2": 1.8, "optB88-vdW": 1.37, "HSE06-D3(BJ)": 1.87, "ωB97M-V": 2.02}, {"member": "OctPO₃H₂ [octylphosphonic acid]", "note": "[C₈H₁₇O₃P]H* + Ru(EtCp)₂ → [C₈H₁₇O₃P]Ru(EtCp)* + EtCpH, where the inhibitor's group is in square brackets.", "r²SCAN+rVV10": 1.2, "rev-vdW-DF2": 1.19, "optB88-vdW": 0.86, "HSE06-D3(BJ)": 1.34, "ωB97M-V": 1.54}, {"member": "PhCOOH [benzoic acid]", "note": "O–H* + Ru(EtCp)₂ → O–Ru(EtCp)* + EtCpH.", "r²SCAN+rVV10": 1.69, "rev-vdW-DF2": 1.67, "optB88-vdW": 1.2, "HSE06-D3(BJ)": 1.74, "ωB97M-V": 1.92}, {"member": "PhPO₃H₂ [phenylphosphonic acid]", "note": "[C₆H₅O₃P]H* + Ru(EtCp)₂ → [C₆H₅O₃P]Ru(EtCp)* + EtCpH, where the inhibitor's group is in square brackets.", "r²SCAN+rVV10": 1.22, "rev-vdW-DF2": 1.24, "optB88-vdW": 0.82, "HSE06-D3(BJ)": 1.33, "ωB97M-V": 1.53}, {"member": "Si(nBu)(OH)₃ [butyltrihydroxysilane]", "note": "[C₄H₁₀O₃Si]H* + Ru(EtCp)₂ → [C₄H₁₀O₃Si]Ru(EtCp)* + EtCpH, where the inhibitor's group is in square brackets.", "r²SCAN+rVV10": 1.61, "rev-vdW-DF2": 1.67, "optB88-vdW": 1.27, "HSE06-D3(BJ)": 1.87, "ωB97M-V": 1.83}, {"member": "SiMe(NMe₂)₃ [tris(dimethylamino)(methyl)silane]", "note": "O–H* + Ru(EtCp)₂ → O–Ru(EtCp)* + EtCpH.", "r²SCAN+rVV10": 1.76, "rev-vdW-DF2": 1.77, "optB88-vdW": 1.32, "HSE06-D3(BJ)": 1.86, "ωB97M-V": 1.98}, {"member": "SiMe₂(C₂H₄CF₃)(NMe₂) [(dimethylamino)dimethyl(3,3,3-trifluoropropyl)silane]", "note": "O–H* + Ru(EtCp)₂ → O–Ru(EtCp)* + EtCpH. Somewhere on its path other bonds changed too, or an inhibitor was pushed up.", "r²SCAN+rVV10": 1.86, "rev-vdW-DF2": 1.91, "optB88-vdW": 1.49, "HSE06-D3(BJ)": 1.99, "ωB97M-V": 2.09}, {"member": "SiMe₂(NMe₂)₂ [bis(dimethylamino)dimethylsilane]", "note": "O–H* + Ru(EtCp)₂ → O–Ru(EtCp)* + EtCpH.", "r²SCAN+rVV10": 1.71, "rev-vdW-DF2": 1.7, "optB88-vdW": 1.25, "HSE06-D3(BJ)": 1.8, "ωB97M-V": 1.93}, {"member": "SiMe₂(nBu)(NMe₂) [butyl(dimethylamino)dimethylsilane]", "note": "O–H* + Ru(EtCp)₂ → O–Ru(EtCp)* + EtCpH.", "r²SCAN+rVV10": 2.02, "rev-vdW-DF2": 2.04, "optB88-vdW": 1.59, "HSE06-D3(BJ)": 2.14, "ωB97M-V": 2.2}, {"member": "SiMe₂(nOct)(NMe₂) [(dimethylamino)dimethyl(octyl)silane]", "note": "O–H* + Ru(EtCp)₂ → O–Ru(EtCp)* + EtCpH.", "r²SCAN+rVV10": 1.7, "rev-vdW-DF2": 1.7, "optB88-vdW": 1.21, "HSE06-D3(BJ)": 1.8, "ωB97M-V": 1.89}, {"member": "SiMe₂(tBu)(NMe₂) [(tert-butyl)(dimethylamino)dimethylsilane]", "note": "O–H* + Ru(EtCp)₂ → O–Ru(EtCp)* + EtCpH.", "r²SCAN+rVV10": 1.81, "rev-vdW-DF2": 1.85, "optB88-vdW": 1.35, "HSE06-D3(BJ)": 1.89, "ωB97M-V": 1.98}, {"member": "SiMe₃(NEt₂) [(diethylamino)trimethylsilane]", "note": "O–H* + Ru(EtCp)₂ → O–Ru(EtCp)* + EtCpH.", "r²SCAN+rVV10": 1.8, "rev-vdW-DF2": 1.83, "optB88-vdW": 1.37, "HSE06-D3(BJ)": 1.91, "ωB97M-V": 2.01}, {"member": "SiMe₃(NHSiMe₃) [hexamethyldisilazane]", "note": "O–H* + Ru(EtCp)₂ → O–Ru(EtCp)* + EtCpH.", "r²SCAN+rVV10": 1.76, "rev-vdW-DF2": 1.81, "optB88-vdW": 1.31, "HSE06-D3(BJ)": 1.85, "ωB97M-V": 1.95}, {"member": "SiMe₃(NMe₂) [(dimethylamino)trimethylsilane]", "note": "O–H* + Ru(EtCp)₂ → O–Ru(EtCp)* + EtCpH.", "r²SCAN+rVV10": 1.79, "rev-vdW-DF2": 1.81, "optB88-vdW": 1.38, "HSE06-D3(BJ)": 1.9, "ωB97M-V": 2.01}, {"member": "nPrCOOH [butanoic acid]", "note": "O–H* + Ru(EtCp)₂ → O–Ru(EtCp)* + EtCpH.", "r²SCAN+rVV10": 1.75, "rev-vdW-DF2": 1.79, "optB88-vdW": 1.35, "HSE06-D3(BJ)": 1.87, "ωB97M-V": 1.99}, {"member": "tBuCOOH [pivalic acid]", "note": "O–H* + Ru(EtCp)₂ → O–Ru(EtCp)* + EtCpH.", "r²SCAN+rVV10": 1.8, "rev-vdW-DF2": 1.8, "optB88-vdW": 1.35, "HSE06-D3(BJ)": 1.92, "ωB97M-V": 2.01}]}, {"quantity": "the whole precursor's adsorption energy on the layer with one molecule missing, in eV", "methods_and_checks": ["Plane-wave PAW DFT on slabs in the DFT code. Learned potentials proposed the structures, r²SCAN+rVV10 converged them, and any other method is a single point on those. Energies have no zero-point terms. Each member has the fastest of its searched reactions, by transition-state theory at 250 °C and 10 Pa, so the sort can change along the series. A product can fall back until its by-product leaves, or until a further step uses it up, which is assumed to take a second. An H atom that splits off an arriving molecule on a metal is assumed not to return. The layer is one packing in a small periodic cell, on an ideal slab, and a missing molecule repeats in every cell. A real layer has a range of gaps, and boundaries and dirt, and can spread aside to make room. A co-reactant can also change it, as by hydrolysing a silane's remaining ligands. So these numbers don't say whether a real film grows. No barrier in a layer has been checked against a measurement. Forty cases on layers were searched again, from another seed and with twice the effort. In r²SCAN+rVV10, 76 bound states moved by 0.06 eV on average (5% of the binding), and three were lower by 0.2 to 0.9 eV. 126 reactions' tops moved by 0.15 eV (13% of their mean distance from the gas's level): 12 were lower by 0.2 to 1.3 eV, and 14 higher by 0.2 to 1.0. So the fastest rate at 250 °C moved over a hundredfold on 17 of 75 faces. Both searches share their potentials and their rules for sites, and can miss the same path. These are calculated steps on ideal slabs, and no forecast of whether or where a film grows, even where the methods agree. A rule that we built on such steps called 22 of 50 published cases of selective deposition rightly (44%), where always saying “no selectivity” gets 25."], "members": [{"member": "Si(nBu)(OH)₃ [butyltrihydroxysilane]", "r²SCAN+rVV10": -0.9, "rev-vdW-DF2": -0.81, "optB88-vdW": -1.19, "HSE06-D3(BJ)": -0.96, "ωB97M-V": -1.03}]}, {"quantity": "the energy of the fastest reaction's top on the layer with one molecule missing, from the reactants, in eV", "methods_and_checks": ["Plane-wave PAW DFT on slabs in the DFT code. Learned potentials proposed the structures, r²SCAN+rVV10 converged them, and any other method is a single point on those. Energies have no zero-point terms. Each member has the fastest of its searched reactions, by transition-state theory at 250 °C and 10 Pa, so the sort can change along the series. A product can fall back until its by-product leaves, or until a further step uses it up, which is assumed to take a second. An H atom that splits off an arriving molecule on a metal is assumed not to return. The layer is one packing in a small periodic cell, on an ideal slab, and a missing molecule repeats in every cell. A real layer has a range of gaps, and boundaries and dirt, and can spread aside to make room. A co-reactant can also change it, as by hydrolysing a silane's remaining ligands. So these numbers don't say whether a real film grows. No barrier in a layer has been checked against a measurement. Forty cases on layers were searched again, from another seed and with twice the effort. In r²SCAN+rVV10, 76 bound states moved by 0.06 eV on average (5% of the binding), and three were lower by 0.2 to 0.9 eV. 126 reactions' tops moved by 0.15 eV (13% of their mean distance from the gas's level): 12 were lower by 0.2 to 1.3 eV, and 14 higher by 0.2 to 1.0. So the fastest rate at 250 °C moved over a hundredfold on 17 of 75 faces. Both searches share their potentials and their rules for sites, and can miss the same path. These are calculated steps on ideal slabs, and no forecast of whether or where a film grows, even where the methods agree. A rule that we built on such steps called 22 of 50 published cases of selective deposition rightly (44%), where always saying “no selectivity” gets 25."], "members": [{"member": "Si(nBu)(OH)₃ [butyltrihydroxysilane]", "note": "[C₄H₁₀O₃Si]H* + Ru(EtCp)₂ → [C₄H₁₀O₃Si]Ru(EtCp)* + EtCpH, where the inhibitor's group is in square brackets.", "r²SCAN+rVV10": 0.89, "rev-vdW-DF2": 1.02, "optB88-vdW": 0.47, "HSE06-D3(BJ)": 1.18, "ωB97M-V": 1.04}]}]}